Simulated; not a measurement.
{"property": "how strain changes a point defect's energies", "host": "β-Ga2O3", "formula": "Ga2O3", "defect": "Zr on a site of Ga paired with an interstitial H", "symbol": "Zr_Ga–H_i", "method": "Plane-wave PAW DFT, in a supercell of 170 sites with one k-point away from Γ, Gaussian smearing of 0.01 eV and no symmetry, at 0 K and without vibrations, dispersion or spin–orbit coupling. Each charge starts from its own lowest site, structure and spin, which a search of many sites, rebonded shapes and random moves had found in r²SCAN and HSE06, without strain and with an older build. HSE06 relaxed the atoms to 0.005 eV/Å without strain, and to 0.01 at each strain of the series. DD-r²SCAN and r²SCAN each moved the atoms again, without strain. Each method has its own lattice and elastic constants, and its cutoff's middle is 510 eV in HSE06, 570 eV in DD-r²SCAN and 570 eV in r²SCAN. DD-r²SCAN is a dielectric-dependent global hybrid on r²SCAN, whose 26.5% of exact exchange is the inverse of r²SCAN's optical permittivity. G₀W₀ gives only the slope of the host's gap, on r²SCAN's orbitals and lattice and among 4×2×2 k-points, and warned that its gap or screening isn't converged. Each relaxed cell was searched for lower electronic states. A strained one starts from the unstrained structure and magnetic order, so another form may come lower under strain. Dipoles come from the stress less the perfect supercell's, averaged over the defect's own symmetry. Charged formation energies have Kumagai and Oba's correction, with r²SCAN's static permittivity and its slope in the strain. Their dipoles take the band edge's own slope, in place of the program's estimated offset.", "known_error": "Against measurements, and as a share of their mean size, HSE06 missed the volumes of 12 dopants in Si, Ge, GaAs and diamond by 20% on average, the pressure shifts of 16 levels in Si, Ge, GaAs and InP by 19%, and the traceless dipoles of 6 defects in Si and diamond by 26%, with every clear sign right. Most of those levels' shifts are largely the band's own. No other host was checked, and so no oxide or nitride.", "definitions": "Strain and stress are positive in tension. The conventional cell's a lies along x and its b in the plane of x and y, and tensors are listed as xx, yy, zz, yz, xz and xy. The elastic dipole is minus the formation energy's slope in the strain, with the atoms' chemical potentials fixed. The relaxation volume is that energy's slope in the pressure, where 1 Å³ is 6.24 meV/GPa. It's the crystal's change of volume at a fixed number of sites. An atom's listed neighbours are only its nearest, and may leave out bonds that are over about a tenth longer. A charged defect's values depend on where its electrons go, and have the Fermi level tied to the valence band's top unless they name the conduction band. Where a strain splits either edge, dipoles and slopes take its mean, while the series takes the highest valence state and the lowest conduction one. Under biaxial strain the crystal is a film on the named plane with a free face, and under uniaxial stress a bar along the named direction with free sides, both by linear elasticity. The values hold only for the printed form and its copies under the host's symmetry. Any form on an unlike site or along an unlike bond wasn't strained, though it can lie close in energy and have slopes of the other sign.", "notes": ["At the charge +2: In the search this pair lay above its separated parts at every Fermi level, so it isn't bound, and would last only while they can't move."], "host_crystal": {"space_group": "C2/m", "a_b_c_Å": {"HSE06": [12.279, 3.042, 5.808], "DD-r²SCAN": [12.163, 3.017, 5.77], "r²SCAN": [12.256, 3.04, 5.809]}, "β_in_HSE06_degrees": 103.8, "volume_per_atom_Å3": {"HSE06": 10.53, "DD-r²SCAN": 10.28, "r²SCAN": 10.51}, "bulk_modulus_GPa": {"HSE06": 181, "DD-r²SCAN": 197, "r²SCAN": 181}, "elastic_constants_in_HSE06_GPa": {"C11": 246, "C12": 127, "C13": 135, "C15": -19, "C22": 357, "C23": 81, "C25": 14, "C33": 358, "C35": 8, "C44": 52, "C46": 18, "C55": 76, "C66": 99}, "band_gap_eV": {"HSE06": 4.19, "DD-r²SCAN": 5.74, "r²SCAN": 3.02}, "gap_under_pressure_meV_per_GPa": {"HSE06": 46.3, "DD-r²SCAN": 44.7, "r²SCAN": 45.0, "G₀W₀": 53.8}, "dipole_to_add_per_unit_charge_for_the_conduction_band_in_HSE06_eV": [8.4, 7.8, 9.0, 0.0, -0.6, 0.0]}, "states": [{"charge": 2, "net_spin_μB": 0, "structure_in_HSE06": {"point_group_within_0.1_Å": "m", "in_words": "One Zr has 6 O at 2.01 to 2.15 Å, and lies on a site of Ga, which in the perfect crystal has 6 neighbours at a mean 2.00 Å. One H lies between the sites, with 1 O at 0.96 Å.", "nearest_atoms_Å": ["Zr 0.93 0.00 -1.09", "H -0.95 0.00 1.09", "O -1.91 0.00 1.17", "O 2.91 0.00 -0.72", "O 0.49 1.56 0.15", "O 0.49 -1.55 0.15", "O 1.03 -1.56 -2.54", "O 1.02 1.56 -2.55", "O -1.09 0.00 -1.81"]}, "Bader_charges_and_volumes_in_HSE06": "Zr +2.75 e and 9.6 Å³; H +0.58 e and 1.8 Å³; the perfect host's Ga +2.01 e and 7.7 Å³; the perfect host's O -1.34 e and 12.4 Å³", "elastic_dipole_eV": {"HSE06": [11.6, 14.5, 13.7, 0.0, 1.8, 0.0], "DD-r²SCAN": [13.0, 16.2, 14.8, 0.0, 2.0, 0.0], "r²SCAN": [11.4, 14.5, 13.9, 0.0, 1.4, 0.0]}, "relaxation_volume_Å3": {"HSE06": 11.6, "DD-r²SCAN": 11.7, "r²SCAN": 11.5}, "relaxation_volume_with_the_Fermi_level_at_the_conduction_band_Å3": {"HSE06": 26.4, "DD-r²SCAN": 26.0, "r²SCAN": 25.9}, "slopes_of_the_formation_energy": {"meV_per_%_of_biaxial_strain": {"(0 0 1)": {"HSE06": -181, "DD-r²SCAN": -202, "r²SCAN": -174}}, "meV_per_%_of_strain_under_uniaxial_stress": {"[1 0 0]": {"HSE06": -36, "DD-r²SCAN": -42, "r²SCAN": -31}}}}, {"charge": 0, "net_spin_μB": 0, "structure_in_HSE06": {"point_group_within_0.1_Å": "m", "in_words": "One Zr has 1 H at 2.03 Å, 4 O at 2.04 to 2.09 Å and 2 O at 2.29 Å, and lies 0.29 Å from a site of Ga, which in the perfect crystal has 6 neighbours at a mean 2.00 Å. One H lies between the sites, with 2 Ga at 1.86 Å, 1 Zr at 2.03 Å and 3 O at 2.15 to 2.22 Å. The host's other largest moves are O by 0.31 Å and O by 0.30 Å.", "nearest_atoms_Å": ["Zr -0.34 0.00 0.96", "H 0.32 0.00 -0.96", "Ga -0.54 1.46 -1.73", "Ga -0.54 -1.46 -1.73", "O -0.15 1.82 0.07", "O -0.14 -1.82 0.07", "O -2.40 0.00 0.83", "O 1.55 0.00 1.85", "O 2.53 0.00 -1.16", "O -0.57 -1.54 2.64", "O -0.57 1.54 2.64"]}, "Bader_charges_and_volumes_in_HSE06": "Zr +2.66 e and 9.9 Å³; H -0.52 e and 5.5 Å³", "elastic_dipole_eV": {"HSE06": [14.5, 15.7, 10.5, 0.0, 0.3, 0.0], "DD-r²SCAN": [16.2, 17.3, 11.7, 0.0, 0.5, 0.0], "r²SCAN": [14.9, 15.8, 10.8, 0.0, 0.5, 0.0]}, "relaxation_volume_Å3": {"HSE06": 12.2, "DD-r²SCAN": 12.4, "r²SCAN": 12.5}, "slopes_of_the_formation_energy": {"meV_per_%_of_biaxial_strain": {"(0 0 1)": {"HSE06": -238, "DD-r²SCAN": -262, "r²SCAN": -240}}, "meV_per_%_of_strain_under_uniaxial_stress": {"[1 0 0]": {"HSE06": -66, "DD-r²SCAN": -75, "r²SCAN": -69}}}}], "levels": [{"transition": "(+2/0)", "above_the_valence_band_eV": {"HSE06": 3.8, "DD-r²SCAN": 4.53, "r²SCAN": 2.86}, "growth_of_its_distance_from_the_valence_band_meV_per_GPa": {"HSE06": 2, "DD-r²SCAN": 2, "r²SCAN": 3}, "growth_of_its_distance_from_the_conduction_band_meV_per_GPa": {"HSE06": 44, "DD-r²SCAN": 42, "r²SCAN": 42}}], "agreement_of_the_methods": "Each of the defect's volumes and slopes has 3 methods. Of the 8 that aren't close to zero, they agree on every sign, and their range is a median 7% of the largest size. They agree on the order of the charges' volumes.", "series_in_HSE06": {"hydrostatic_pressure": {"volume_change_%": [-1.5, 0.0, 1.5], "pressure_GPa": [2.8, 0.0, -2.63], "band_gap_eV": [4.316, 4.19, 4.065], "charge_+2": {"change_in_formation_energy_meV": [199, 0, -195], "the_same_at_the_conduction_band_meV": [451, 0, -445], "mean_distance_from_Zr_to_its_6_nearest_O_Å": [2.078, 2.084, 2.09], "mean_distance_from_H_to_its_1_nearest_O_Å": [0.962, 0.962, 0.962]}, "charge_0": {"change_in_formation_energy_meV": [210, 0, -203], "mean_distance_from_Zr_to_its_1_nearest_H_Å": [2.014, 2.027, 2.039], "mean_distance_from_H_to_its_2_nearest_Ga_Å": [1.848, 1.86, 1.872]}, "(+2/0)_above_the_valence_band_eV": [3.81, 3.805, 3.801]}, "biaxial_strain_on_(0 0 1)": {"strain_%": [-2.0, -1.0, 0.0, 1.0, 2.0], "stress_GPa": [-7.17, -3.62, 0.0, 3.62, 7.17], "volume_change_per_unit_strain": 1.39, "band_gap_eV": [4.386, 4.293, 4.19, 4.038, 3.861], "rise_of_the_valence_top_beyond_its_mean_slope_meV": [-2, -1, 0, 41, 98], "charge_+2": {"change_in_formation_energy_meV": [358, 179, 0, -97, -160], "the_same_at_the_conduction_band_meV": [749, 384, 0, -401, -818], "mean_distance_from_Zr_to_its_6_nearest_O_Å": [2.073, 2.078, 2.084, 2.09, 2.097], "mean_distance_from_H_to_its_1_nearest_O_Å": [0.962, 0.962, 0.962, 0.962, 0.962]}, "charge_0": {"change_in_formation_energy_meV": [490, 242, 0, -235, -464], "mean_distance_from_Zr_to_its_1_nearest_H_Å": [2.071, 2.046, 2.027, 2.009, 1.991], "mean_distance_from_H_to_its_2_nearest_Ga_Å": [1.802, 1.831, 1.86, 1.89, 1.921]}, "(+2/0)_above_the_valence_band_eV": [3.871, 3.836, 3.805, 3.736, 3.652]}, "uniaxial_stress_along_[1 0 0]": {"strain_%": [-1.0, 0.0, 1.0], "stress_GPa": [-1.6, 0.0, 1.59], "volume_change_per_unit_strain": 0.39, "band_gap_eV": [4.221, 4.19, 4.157], "charge_+2": {"change_in_formation_energy_meV": [33, 0, -29], "the_same_at_the_conduction_band_meV": [95, 0, -96], "mean_distance_from_Zr_to_its_6_nearest_O_Å": [2.083, 2.084, 2.085], "mean_distance_from_H_to_its_1_nearest_O_Å": [0.961, 0.962, 0.962]}, "charge_0": {"change_in_formation_energy_meV": [69, 0, -64], "mean_distance_from_Zr_to_its_1_nearest_H_Å": [2.021, 2.027, 2.032], "mean_distance_from_H_to_its_2_nearest_Ga_Å": [1.863, 1.86, 1.857]}, "(+2/0)_above_the_valence_band_eV": [3.823, 3.805, 3.788]}}, "run_times": ["HSE06 relaxation and search for lower states of the perfect supercell, in the DFT code (170 atoms): 29 s on one H200.", "HSE06 relaxation and search for lower states, in the DFT code, 2 runs (171 atoms): 31 s each on one H100.", "HSE06 relaxations and searches for lower states under strain of the perfect supercell, in the DFT code, 2 runs (170 atoms): 53 to 57 s each on one H200.", "HSE06 relaxations and searches for lower states under strain of the perfect supercell, in the DFT code (170 atoms): 91 s on one H100.", "HSE06 relaxations and searches for lower states under strain, in the DFT code, 2 runs (171 atoms): 195 to 200 s each on one H100.", "DD-r²SCAN relaxation and search for lower states of the perfect supercell, in the DFT code (170 atoms): 42 s on one H200.", "DD-r²SCAN relaxation and search for lower states, in the DFT code, 2 runs (171 atoms): 43 to 46 s each on one H100.", "r²SCAN relaxation and search for lower states of the perfect supercell, in the DFT code (170 atoms): 139 s on 8 vCPUs (AMD EPYC).", "r²SCAN relaxation and search for lower states, in the DFT code, 2 runs (171 atoms): 248 to 428 s each on 8 vCPUs (Intel Xeon)."]}